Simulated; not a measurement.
{"title": "A surface atom hands back one end group and leaves with two (the surface: 4H-SiC(000-1), with one F on each top C atom; the site: 1; the atom's end groups: F₃; the atom's bonds to the solid: 1; the earlier steps: 2 × F₂; the group that moves: F)", "sort": "a surface atom hands back one end group and leaves with two", "series": [{"series": "A surface atom hands back one end group and leaves with two (the atom's end groups: F₃; the atom's bonds to the solid: 1; the earlier steps: 2 × F₂; the group that moves: F)", "what_changes": "the surface and its site", "here": "4H-SiC(000-1), with one F on each top C atom; site 1; (*Si)CF₃"}], "method": "The structures were to be converged with r²SCAN+rVV10 on a slab, in VASP 6.6.1, after any search for them with a learned potential.", "no_result": "An earlier step's product didn't relax, or didn't hold together, in DFT. ", "run_times": ["r²SCAN+rVV10 relaxation in VASP, with the learned potential PET-MAD choosing the steps (120 atoms): 377 s on 16 vCPUs (AMD EPYC).", "r²SCAN+rVV10 single point in VASP, after a rough start in RPBE, 3 runs (120 to 122 atoms): 210 to 1,023 s each on 32 vCPUs (AMD EPYC).", "search for the lowest product with the learned potential PET-MAD and D3(BJ) (122 atoms): 343 s on 16 vCPUs (AMD EPYC).", "r²SCAN+rVV10 relaxation in VASP, with the learned potential PET-MAD choosing the steps, 2 runs (120 to 122 atoms): 251 to 548 s each on 32 vCPUs (AMD EPYC).", "r²SCAN+rVV10 relaxation of a molecule in VASP, with the learned potential PET-MAD choosing the steps (2 atoms): 123 s on 8 vCPUs (AMD EPYC).", "r²SCAN+rVV10 single point of a molecule in VASP, after a rough start in RPBE (2 atoms): 95 s on 8 vCPUs (AMD EPYC)."]}